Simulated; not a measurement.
{"series": "Slip in B2 RuTi", "what_changes": "the fault or slip", "about": "These values are gathered from the members' own records, and the series may have further members that aren't given here. A pair of members is compared in the methods that have both. The methods disagree on it if two put it in opposite orders, each by more than any stated margin, and it's otherwise too close to tell if one is within that margin. Signs are counted likewise. A percentage is null where the mean size is within the margin. Agreement between methods doesn't show that they're right.", "quantities": [{"quantity": "the highest energy on the straight path, in mJ/m²", "methods_and_checks": ["r²SCAN relaxed a member in the DFT code, with plane waves and PAW, and any other functional is a single point on that structure, scaled to its own volume but for HSE06 and TASK. The energy of slip hasn't been checked against measurements."], "members": [{"member": "slip by 1/2[1 -1 1] on (1 1 0)", "r2SCAN": 1914.0, "PBEsol": 1821.0, "RPBE": 1648.0, "LDA": 1849.0}, {"member": "slip by 1/2[1 1 -1] on (1 1 2)", "r2SCAN": 1790.0, "PBEsol": 1708.0, "RPBE": 1537.0, "LDA": 1728.0}, {"member": "slip by [0 0 1] on (1 0 0)", "r2SCAN": 2641.0, "PBEsol": 2613.0, "RPBE": 2317.0, "LDA": 2629.0}, {"member": "slip by [0 0 1] on (1 1 0)", "r2SCAN": 2234.0, "PBEsol": 2182.0, "RPBE": 1955.0, "LDA": 2183.0}], "agreement": {"margin": 5.0, "all methods": {"on_each_member's_sign": {"agree": 4, "disagree": 0}, "on_each_pair's_order": {"agree": 6, "disagree": 0}}, "PBEsol against r2SCAN": {"on_each_member's_sign": {"agree": 4, "disagree": 0}, "on_each_pair's_order": {"agree": 6, "disagree": 0}, "mean_difference": -63.8, "mean_absolute_difference_as_percent_of_the_mean_size": 3.0, "mean_absolute_difference_in_changes_between_members_as_percent_of_their_mean_size": 7.8}, "RPBE against r2SCAN": {"on_each_member's_sign": {"agree": 4, "disagree": 0}, "on_each_pair's_order": {"agree": 6, "disagree": 0}, "mean_difference": -280.0, "mean_absolute_difference_as_percent_of_the_mean_size": 13.1, "mean_absolute_difference_in_changes_between_members_as_percent_of_their_mean_size": 7.9}, "LDA against r2SCAN": {"on_each_member's_sign": {"agree": 4, "disagree": 0}, "on_each_pair's_order": {"agree": 6, "disagree": 0}, "mean_difference": -47.5, "mean_absolute_difference_as_percent_of_the_mean_size": 2.2, "mean_absolute_difference_in_changes_between_members_as_percent_of_their_mean_size": 5.9}}}]}